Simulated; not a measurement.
{"series": "Pt clusters on monolayer 1T-PtSe₂", "what_changes": "the number of atoms", "about": "These values are gathered from the members' own records, and the series may have further members that aren't given here. A pair of members is compared in the methods that have both. The methods disagree on it if two put it in opposite orders, each by more than any stated margin, and it's otherwise too close to tell if one is within that margin. Signs are counted likewise. A percentage is null where the mean size is within the margin. Agreement between methods doesn't show that they're right.", "quantities": [{"quantity": "heaped less flat, for the whole cluster (positive if flat is lower), in eV", "methods_and_checks": ["Slab DFT in our DFT code, on the lowest flat and heaped clusters that a search with learned potentials and DFT found. Each semilocal method relaxed those, and any hybrid's or VASP's values are single points. A positive binding is a gain. One that breaks or much stretches a bond of the slab counts as reacted, and is used only where no other was found, or where most clusters react. A cluster is heaped if an atom sits on top of others, or stands over 1.2 Å above one and clearly further from the slab, so an upright one counts. Any other is called flat, and can be tilted, puckered or even three-dimensional. Either may be a saddle. This method missed our own marks against measurements. In r²SCAN+rVV10, dimers' binding on metals had a median error of 47% (0.09 eV; always guessing the measured median gives 34%), too strong in 6 of 14, with the right sign in 10 of 11 changes over 0.1 eV. Lone atoms' binding, nearly all on metals, had a median error of 26% (0.53 eV; always guessing the measured median gives 15%), too strong in 21 of 26, with the right sign in 48 of 62 changes over 0.1 eV. Whether the flat cluster of six is the lower gave the observed wetting in 50 of 59 pairs, and wrongly said 'wets' in 9 and 'does not wet' in 0, while guessing that metals alone are wetted gets 50. No nitride, silica or passivated face was among these. The search can miss a form's lowest cluster, and the slab, its mesh or a sheet's cell can be too small. A search of twice the effort from another seed, on 25 random pairs whose surface mostly stays intact, ended over 0.1 eV lower for 8 of 129 structures and as much higher for 1 (by at most 1.2 eV, or 11% of that one's binding against free atoms). It found 6 forms that the first hadn't, and missed 3. With a denser mesh (and a metal one layer thicker) or a wider sheet, the binding per atom of 12 clusters of four against free atoms moved by at most 0.09 eV (2%). Heaped less flat moved by at most 0.11 eV (10% of its mean size), but for one case whose new search missed the lowest heap, by 2.0 eV."], "members": [{"member": "2 atoms", "note": "A reacted structure lies 0.3 eV lower in r²SCAN+rVV10. Its own record lists doubts.", "r²SCAN+rVV10": 1.04, "PBEsol": 1.34, "rev-vdW-DF2": 1.03, "HSE06+D3(BJ)": 1.42}, {"member": "3 atoms", "note": "Its own record lists doubts.", "r²SCAN+rVV10": 0.19, "PBEsol": 0.38, "rev-vdW-DF2": 0.15}, {"member": "4 atoms", "note": "Its own record lists doubts.", "r²SCAN+rVV10": -0.7, "PBEsol": -0.1, "rev-vdW-DF2": -0.43, "HSE06+D3(BJ)": -0.66}, {"member": "5 atoms", "note": "Its own record lists doubts.", "r²SCAN+rVV10": -0.78, "PBEsol": -0.63, "rev-vdW-DF2": -0.66}, {"member": "6 atoms", "note": "A reacted structure lies 1.0 eV lower in r²SCAN+rVV10. Its own record lists doubts.", "r²SCAN+rVV10": -0.59, "PBEsol": -0.4, "rev-vdW-DF2": -0.48, "HSE06+D3(BJ)": -0.59}], "agreement": {"margin": 0.05, "all methods": {"on_each_member's_sign": {"agree": 5, "disagree": 0}, "on_each_pair's_order": {"agree": 9, "disagree": 1}}, "PBEsol against r²SCAN+rVV10": {"on_each_member's_sign": {"agree": 5, "disagree": 0}, "on_each_pair's_order": {"agree": 9, "disagree": 1}, "mean_difference": 0.286, "mean_absolute_difference_as_percent_of_the_mean_size": 43.3, "mean_absolute_difference_in_changes_between_members_as_percent_of_their_mean_size": 22.3}, "rev-vdW-DF2 against r²SCAN+rVV10": {"on_each_member's_sign": {"agree": 5, "disagree": 0}, "on_each_pair's_order": {"agree": 9, "disagree": 0, "too_close_to_tell": 1}, "mean_difference": 0.09, "mean_absolute_difference_as_percent_of_the_mean_size": 16.7, "mean_absolute_difference_in_changes_between_members_as_percent_of_their_mean_size": 16.6}, "HSE06+D3(BJ) against r²SCAN+rVV10": {"on_each_member's_sign": {"agree": 3, "disagree": 0}, "on_each_pair's_order": {"agree": 3, "disagree": 0}, "mean_difference": 0.14, "mean_absolute_difference_as_percent_of_the_mean_size": 18.0, "mean_absolute_difference_in_changes_between_members_as_percent_of_their_mean_size": 21.8}}}, {"quantity": "binding of the last atom, against a lone adatom, in eV", "methods_and_checks": ["Slab DFT in our DFT code, on the lowest flat and heaped clusters that a search with learned potentials and DFT found. Each semilocal method relaxed those, and any hybrid's or VASP's values are single points. A positive binding is a gain. One that breaks or much stretches a bond of the slab counts as reacted, and is used only where no other was found, or where most clusters react. A cluster is heaped if an atom sits on top of others, or stands over 1.2 Å above one and clearly further from the slab, so an upright one counts. Any other is called flat, and can be tilted, puckered or even three-dimensional. Either may be a saddle. This method missed our own marks against measurements. In r²SCAN+rVV10, dimers' binding on metals had a median error of 47% (0.09 eV; always guessing the measured median gives 34%), too strong in 6 of 14, with the right sign in 10 of 11 changes over 0.1 eV. Lone atoms' binding, nearly all on metals, had a median error of 26% (0.53 eV; always guessing the measured median gives 15%), too strong in 21 of 26, with the right sign in 48 of 62 changes over 0.1 eV. Whether the flat cluster of six is the lower gave the observed wetting in 50 of 59 pairs, and wrongly said 'wets' in 9 and 'does not wet' in 0, while guessing that metals alone are wetted gets 50. No nitride, silica or passivated face was among these. The search can miss a form's lowest cluster, and the slab, its mesh or a sheet's cell can be too small. A search of twice the effort from another seed, on 25 random pairs whose surface mostly stays intact, ended over 0.1 eV lower for 8 of 129 structures and as much higher for 1 (by at most 1.2 eV, or 11% of that one's binding against free atoms). It found 6 forms that the first hadn't, and missed 3. With a denser mesh (and a metal one layer thicker) or a wider sheet, the binding per atom of 12 clusters of four against free atoms moved by at most 0.09 eV (2%). Heaped less flat moved by at most 0.11 eV (10% of its mean size), but for one case whose new search missed the lowest heap, by 2.0 eV."], "members": [{"member": "2 atoms", "note": "A reacted structure lies 0.3 eV lower in r²SCAN+rVV10. Its own record lists doubts.", "r²SCAN+rVV10": 0.73, "PBEsol": 0.64, "rev-vdW-DF2": 0.6, "HSE06+D3(BJ)": 0.7}, {"member": "3 atoms", "note": "Its own record lists doubts.", "r²SCAN+rVV10": 1.27, "PBEsol": 1.11, "rev-vdW-DF2": 1.12}, {"member": "4 atoms", "note": "Its own record lists doubts.", "r²SCAN+rVV10": 1.87, "PBEsol": 1.22, "rev-vdW-DF2": 1.5}, {"member": "5 atoms", "note": "Its own record lists doubts.", "r²SCAN+rVV10": 1.52, "PBEsol": 1.44, "rev-vdW-DF2": 1.43}, {"member": "6 atoms", "note": "A reacted structure lies 1.0 eV lower in r²SCAN+rVV10. Its own record lists doubts.", "r²SCAN+rVV10": 1.71, "PBEsol": 1.64, "rev-vdW-DF2": 1.61}], "agreement": {"margin": 0.05, "all methods": {"on_each_member's_sign": {"agree": 5, "disagree": 0}, "on_each_pair's_order": {"agree": 8, "disagree": 2}}, "PBEsol against r²SCAN+rVV10": {"on_each_member's_sign": {"agree": 5, "disagree": 0}, "on_each_pair's_order": {"agree": 8, "disagree": 2}, "mean_difference": -0.21, "mean_absolute_difference_as_percent_of_the_mean_size": 14.8, "mean_absolute_difference_in_changes_between_members_as_percent_of_their_mean_size": 45.6}, "rev-vdW-DF2 against r²SCAN+rVV10": {"on_each_member's_sign": {"agree": 5, "disagree": 0}, "on_each_pair's_order": {"agree": 9, "disagree": 1}, "mean_difference": -0.168, "mean_absolute_difference_as_percent_of_the_mean_size": 11.8, "mean_absolute_difference_in_changes_between_members_as_percent_of_their_mean_size": 22.4}}}, {"quantity": "energy per atom over the bulk metal, in eV", "methods_and_checks": ["Slab DFT in our DFT code, on the lowest flat and heaped clusters that a search with learned potentials and DFT found. Each semilocal method relaxed those, and any hybrid's or VASP's values are single points. A positive binding is a gain. One that breaks or much stretches a bond of the slab counts as reacted, and is used only where no other was found, or where most clusters react. A cluster is heaped if an atom sits on top of others, or stands over 1.2 Å above one and clearly further from the slab, so an upright one counts. Any other is called flat, and can be tilted, puckered or even three-dimensional. Either may be a saddle. This method missed our own marks against measurements. In r²SCAN+rVV10, dimers' binding on metals had a median error of 47% (0.09 eV; always guessing the measured median gives 34%), too strong in 6 of 14, with the right sign in 10 of 11 changes over 0.1 eV. Lone atoms' binding, nearly all on metals, had a median error of 26% (0.53 eV; always guessing the measured median gives 15%), too strong in 21 of 26, with the right sign in 48 of 62 changes over 0.1 eV. Whether the flat cluster of six is the lower gave the observed wetting in 50 of 59 pairs, and wrongly said 'wets' in 9 and 'does not wet' in 0, while guessing that metals alone are wetted gets 50. No nitride, silica or passivated face was among these. The search can miss a form's lowest cluster, and the slab, its mesh or a sheet's cell can be too small. A search of twice the effort from another seed, on 25 random pairs whose surface mostly stays intact, ended over 0.1 eV lower for 8 of 129 structures and as much higher for 1 (by at most 1.2 eV, or 11% of that one's binding against free atoms). It found 6 forms that the first hadn't, and missed 3. With a denser mesh (and a metal one layer thicker) or a wider sheet, the binding per atom of 12 clusters of four against free atoms moved by at most 0.09 eV (2%). Heaped less flat moved by at most 0.11 eV (10% of its mean size), but for one case whose new search missed the lowest heap, by 2.0 eV."], "members": [{"member": "2 atoms", "note": "A reacted structure lies 0.3 eV lower in r²SCAN+rVV10. Its own record lists doubts.", "r²SCAN+rVV10": 2.62, "PBEsol": 2.43, "rev-vdW-DF2": 2.39}, {"member": "3 atoms", "note": "Its own record lists doubts.", "r²SCAN+rVV10": 2.32, "PBEsol": 2.16, "rev-vdW-DF2": 2.11}, {"member": "4 atoms", "note": "Its own record lists doubts.", "r²SCAN+rVV10": 2.02, "PBEsol": 2.0, "rev-vdW-DF2": 1.88}, {"member": "5 atoms", "note": "Its own record lists doubts.", "r²SCAN+rVV10": 1.91, "PBEsol": 1.87, "rev-vdW-DF2": 1.76}, {"member": "6 atoms", "note": "A reacted structure lies 1.0 eV lower in r²SCAN+rVV10. Its own record lists doubts.", "r²SCAN+rVV10": 1.8, "PBEsol": 1.74, "rev-vdW-DF2": 1.64}], "agreement": {"margin": 0.04, "all methods": {"on_each_member's_sign": {"agree": 5, "disagree": 0}, "on_each_pair's_order": {"agree": 10, "disagree": 0}}, "PBEsol against r²SCAN+rVV10": {"on_each_member's_sign": {"agree": 5, "disagree": 0}, "on_each_pair's_order": {"agree": 10, "disagree": 0}, "mean_difference": -0.094, "mean_absolute_difference_as_percent_of_the_mean_size": 4.4, "mean_absolute_difference_in_changes_between_members_as_percent_of_their_mean_size": 22.4}, "rev-vdW-DF2 against r²SCAN+rVV10": {"on_each_member's_sign": {"agree": 5, "disagree": 0}, "on_each_pair's_order": {"agree": 10, "disagree": 0}, "mean_difference": -0.178, "mean_absolute_difference_as_percent_of_the_mean_size": 8.3, "mean_absolute_difference_in_changes_between_members_as_percent_of_their_mean_size": 11.7}}}]}